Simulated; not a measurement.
{"reaction": "ScCp3 + AlH3 → ScHCp2 + AlH2Cp", "what": "Exchange of ligands in the gas: Cp on Sc changes places with H on the Al of AlH3.", "abbreviations": {"Cp": "cyclopentadienyl, C5H5"}, "about": "One reaction of two uncharged molecules in the gas. The first is a precursor for atomic layer or chemical vapour deposition, a fragment of one or the product of its earlier exchanges, and the other a co-reactant, etchant, by-product or radical that it may meet. Such reactions run where doses overlap, and are only analogues of those on a surface. The reaction was listed by rule, so the same pair may react faster in another way, and its molecules may never have been made. Each is taken as a monomer, though some, such as BH3 and many of Al's, dimerise. Formulas show which atoms are joined, and no multiple bonds.", "method": {"program": "PySCF 2.15.1, in Gaussian basis sets with density fitting. Elements beyond Kr have scalar-relativistic core potentials, and lighter ones no relativity.", "search": "The learned potential OrbMol-v2 searched each molecule's shapes, conformers and spins. It sought the path from random guesses with the bonds half made, and by drawing the free molecules together, and followed each saddle down on both sides. Isomers of one complex are taken to interconvert freely.", "structures": "The lowest few forms of each molecule and the lowest path's saddles were relaxed in ωB97X-D3(BJ), in def2-TZVP with def2-SVP on C and H. So were that path's intermediates, and the reactants' complex and the deepest one where the potential binds them by over 34 kJ/mol, in one whole spin. That functional also gave the harmonic vibrations (by finite differences), the dipoles, the Mayer bond orders and the Hirshfeld charges, whose free atoms are spherical, spin-restricted Hartree–Fock ones.", "energies": "Single points on those structures in def2-TZVPD, with no counterpoise correction. ωB97M-V is the main method, and each molecule has the spin that is lowest in it. Open shells are unrestricted, and so is a singlet saddle, pair's complex or molecule with a partly filled d shell, where ωB97X-D3(BJ) finds that lower. Those states were tested for stability only in that functional, from which the others start. The d⁰ molecules of Cr, Ru and Os were tested too, unless a doubt says otherwise, but are taken as open shells only where all four functionals prefer that by 8 kJ/mol or more, since exact exchange favours it. Other singlet molecules are restricted and untested. r²SCAN has no exact exchange, and usually puts barriers too low. Spin–orbit coupling is left out, but for the levels of free O, OH and halogen atoms, which are from separate first-order PBE0 runs in our DFT code.", "thermal_terms": "Ideal gases at 1 bar, of rigid rotors with unscaled harmonic vibrations, each in one conformer. The entropy of modes under about 100 cm⁻¹ is damped by Grimme's formula. All the methods share these terms.", "rates": "Transition-state theory from the free reactants over each saddle, with Eckart's tunnelling. That is in series with their meeting, as hard spheres 5 Å across, and with the products' parting, by detailed balance with such a meeting (or for a single product, with its falling apart at kT/h). They're forward rates, in the limit of high pressure, with any complex in a steady state. An error of 10 kJ/mol changes one eightfold at 300 °C. The shared entropies' error can be tenfold too, and isn't in the spread."}, "known_errors": ["Against measurements on small molecules, ωB97M-V missed three of our five marks. Its reaction enthalpies are off by 7 kJ/mol on average (8%) in 27 cases with no transition metal, which passed, and by 20 (24%) in 14 with one, which missed. Its 16 rates of abstraction are off threefold on average, which passed. Its 12 other rates are off twentyfold, and their changes between like cases by 106%, which missed. The worst are its only two of transition metals: Ti(NMe2)4 with NH3 is ten million times too slow, for no known reason, and Fe(CO)4 with H2, which changes spin, 20,000 times too fast. Its 20 activation energies are off by 7 kJ/mol (42%), which missed. In that order CCSD(T), which lacks that Ti case, is off by 6%, 16%, elevenfold, eightfold and 21%. Four more cases have no calculated rate. Nearly all the rates are of silanes and germanes, and none is of Mo, W, Ru, Rh or Ir, nor of an exchange between centres, a silylation, an addition to an oxo or a transfer of O.", "In 47 random cases with a rate, most of them small, a separate search from other random starts gave one over ten times higher in 1 (2%), by 300,000 times, and over ten times lower in 2.", "DFT refines only the potential's lowest saddle for a stage, unless that fails. "], "molecules": {"ScCp3": {"spin": "singlet", "reacting_bonds": ["Sc–C 2.51 Å, order 0.34; summed over that group's 5 donor atoms, 1.66"], "charges_e": ["Sc +0.43"], "dipole_D": 0.01, "symmetry_number": 3}, "AlH3": {"spin": "singlet", "reacting_bonds": ["Al–H 1.59 Å, order 0.95"], "charges_e": ["Al +0.49"], "dipole_D": 0.0, "symmetry_number": 6}, "ScHCp2": {"spin": "singlet", "reacting_bonds": ["Sc–H 1.82 Å, order 0.96"], "charges_e": ["Sc +0.40"], "dipole_D": 1.98, "symmetry_number": 2}, "AlH2Cp": {"spin": "singlet", "reacting_bonds": ["Al–C 2.23 Å, order 0.35; summed over that group's 5 donor atoms, 1.88"], "charges_e": ["Al +0.40"], "dipole_D": 1.88, "symmetry_number": 1}}, "reaction_enthalpy_at_298_K_kJ_mol": {"ωB97M-V": 26.5, "PW6B95-D3(BJ)": 33.9, "PBE0-D3(BJ)": 21.9, "r²SCAN-D4": 27.4, "range": "12.0 kJ/mol, 44% of their mean size", "signs": "agree"}, "of_which_zero_point_kJ_mol": -1.6, "reaction_entropy_at_298_K_J_mol_K": 60.3, "ωB97M-V_reaction_free_energy_at_1_bar_kJ_mol": {"100 °C": 4.3, "200 °C": -1.2, "300 °C": -6.7, "400 °C": -12.2}, "paths": [{"whole_spin": "singlet", "tries": 100, "path": "The lowest found. A lower one may exist.", "stages": [{"no_barrier": "On the potential the free reactants can fall together into an intermediate with both the old and the new bonds with no barrier. ωB97X-D3(BJ) single points at 19 places on that approach, from +6 to -146 kJ/mol over those molecules in their lowest spins, show none over 4 kJ/mol, though one between two of them wouldn't show, and that functional and basis tend to bind more than ωB97M-V does."}, {"no_barrier": "On the potential the free products can fall together into an intermediate with both the old and the new bonds with no barrier. ωB97X-D3(BJ) single points at 27 places on that approach, from +7 to -167 kJ/mol over those molecules in their lowest spins, show none over 4 kJ/mol, though one between two of them wouldn't show, and that functional and basis tend to bind more than ωB97M-V does."}], "lowest_complexes_found": [{"what": "the products' complex", "enthalpy_over_the_free_reactants_at_298_K_kJ_mol": {"ωB97M-V": -140.2, "PW6B95-D3(BJ)": -142.6, "PBE0-D3(BJ)": -157.0, "r²SCAN-D4": -151.8, "range": "16.8 kJ/mol, 11% of their mean size", "signs": "agree"}, "entropy_at_298_K_J_mol_K": -127.7, "parting": ["Sc–C 4.14 Å, order 0.00", "Al–H 1.71 Å, order 0.54"], "forming": ["Sc–H 1.97 Å, order 0.41", "Al–C 2.07 Å, order 0.64; summed over that group's 5 donor atoms, 1.49"], "other_bonds_between_the_two": ["Sc–Al 2.84 Å, order 0.35", "Sc–H 1.97 Å, order 0.40"], "charge_on_the_first_reactants_atoms_e": 0.11}, {"what": "an intermediate with both the old and the new bonds", "enthalpy_over_the_free_reactants_at_298_K_kJ_mol": {"ωB97M-V": -119.5, "PW6B95-D3(BJ)": -119.9, "PBE0-D3(BJ)": -129.9, "r²SCAN-D4": -127.6, "range": "10.4 kJ/mol, 8% of their mean size", "signs": "agree"}, "entropy_at_298_K_J_mol_K": -144.3, "parting": ["Sc–C 2.56 Å, order 0.36; summed over that group's 5 donor atoms, 0.51", "Al–H 1.65 Å, order 0.52"], "forming": ["Sc–H 1.94 Å, order 0.45", "Al–C 2.13 Å, order 0.57; summed over that group's 5 donor atoms, 0.82"], "other_bonds_between_the_two": ["Sc–Al 3.32 Å, order 0.24"], "charge_on_the_first_reactants_atoms_e": 0.2}, {"what": "the reactants' complex", "enthalpy_over_the_free_reactants_at_298_K_kJ_mol": {"ωB97M-V": -61.4, "PW6B95-D3(BJ)": -57.0, "PBE0-D3(BJ)": -70.3, "r²SCAN-D4": -72.1, "range": "15.1 kJ/mol, 23% of their mean size", "signs": "agree"}, "entropy_at_298_K_J_mol_K": -139.7, "parting": ["Sc–C 2.48 Å, order 0.38; summed over that group's 5 donor atoms, 1.02", "Al–H 1.60 Å, order 0.95"], "forming": ["Sc–H 5.42 Å, order 0.00", "Al–C 2.29 Å, order 0.35; summed over that group's 5 donor atoms, 0.47"], "charge_on_the_first_reactants_atoms_e": 0.35}]}], "rates": {"no_saddle": "The methods enter only by the reaction's free energy, so their agreement says nothing of the rate's error.", "°C": [100, 200, 300, 400], "log10_rate_constant_cm3_per_molecule_and_s": {"ωB97M-V": [-10.2, -9.6, -9.4, -9.3], "PW6B95-D3(BJ)": [-11.2, -10.2, -9.7, -9.5], "PBE0-D3(BJ)": [-9.7, -9.4, -9.3, -9.3], "r²SCAN-D4": [-10.3, -9.7, -9.4, -9.3], "range": [1.5, 0.8, 0.4, 0.2]}, "ωB97M-V_log10_chance_per_collision": [-0.9, -0.3, -0.1, -0.1], "ωB97M-V_limited_at_300_°C_by": "the reactants' meeting, so this is only a ceiling, and the need to line up can make the real rate far lower"}, "doubts": ["Some of these results are doubtful; see the notes after them."], "notes_on_the_results": {"doubts": ["At 100 °C and 1 bar a complex's free energy in ωB97M-V is 91 kJ/mol under both the free reactants' and the products'. So once collisions have cooled it the pair can be held there, and the products may come far more slowly than this rate, which counts only free reactants."]}, "run_times": ["search over shapes, conformers and spins, with the learned potential OrbMol-v2 (31 atoms): 232 s on 16 vCPUs (AMD EPYC).", "ωB97X-D3(BJ) relaxations and vibrations, and single points in four functionals, in PySCF (31 atoms): 3,483 s on 16 vCPUs (AMD EPYC).", "search over shapes, conformers and spins, with the learned potential OrbMol-v2, 3 runs (4 to 22 atoms): 13 to 125 s each on 4 vCPUs (AMD EPYC, Intel Xeon).", "ωB97X-D3(BJ) relaxations and vibrations, and single points in four functionals, in PySCF, 2 runs (4 to 13 atoms): 15 to 369 s each on 4 vCPUs (AMD EPYC, Intel Xeon).", "ωB97X-D3(BJ) relaxations and vibrations, and single points in four functionals, in PySCF (22 atoms): 1,483 s on 8 vCPUs (Intel Xeon).", "search for a reaction's path, with the learned potential OrbMol-v2 (35 atoms): 2,536 s on 16 vCPUs (AMD EPYC).", "ωB97X-D3(BJ) single points along a path, in PySCF, 2 runs (35 atoms): 746 to 1,284 s each on 16 vCPUs (AMD EPYC, Intel Xeon).", "ωB97X-D3(BJ) relaxation of a complex, its vibrations, and single points in four functionals, in PySCF, 3 runs (35 atoms): 6,487 to 8,671 s each on 16 vCPUs (AMD EPYC)."]}